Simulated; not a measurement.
{"series": "The size of Co on a site of Zn in crystals with a gap, at the charge -1", "what_changes": "the host", "about": "These values are gathered from the members' own records, and the series may have further members that aren't given here. A pair of members is compared in the methods that have both. The methods disagree on it if two put it in opposite orders, each by more than any stated margin, and it's otherwise too close to tell if one is within that margin. Signs are counted likewise. A percentage is null where the mean size is within the margin. Agreement between methods doesn't show that they're right.", "quantities": [{"quantity": "the relaxation volume with the Fermi level tied to the valence band's edge, in Å³", "methods_and_checks": ["Plane-wave PAW DFT, from supercells' stresses, with each method on its own lattice. Against measurements, and as a share of their mean size, HSE06 missed the volumes of 12 dopants in Si, Ge, GaAs and diamond by 20% on average, the pressure shifts of 16 levels in Si, Ge, GaAs and InP by 19%, and the traceless dipoles of 6 defects in Si and diamond by 26%, with every clear sign right. Most of those levels' shifts are largely the band's own. No other host was checked, and so no oxide or nitride."], "members": [{"member": "zinc-blende ZnS", "HSE06": -3.5, "DD-r²SCAN": -3.3, "r²SCAN": -4.7}, {"member": "zinc-blende ZnTe", "HSE06": -6.4, "DD-r²SCAN": -6.4, "r²SCAN": -7.6}], "agreement": {"margin": 0.7, "all methods": {"on_each_member's_sign": {"agree": 2, "disagree": 0}, "on_each_pair's_order": {"agree": 1, "disagree": 0}}, "DD-r²SCAN against HSE06": {"on_each_member's_sign": {"agree": 2, "disagree": 0}, "on_each_pair's_order": {"agree": 1, "disagree": 0}, "mean_difference": 0.1, "mean_absolute_difference_as_percent_of_the_mean_size": 2.0, "mean_absolute_difference_in_changes_between_members_as_percent_of_their_mean_size": 6.9}, "r²SCAN against HSE06": {"on_each_member's_sign": {"agree": 2, "disagree": 0}, "on_each_pair's_order": {"agree": 1, "disagree": 0}, "mean_difference": -1.2, "mean_absolute_difference_as_percent_of_the_mean_size": 24.2, "mean_absolute_difference_in_changes_between_members_as_percent_of_their_mean_size": 0.0}}}]}